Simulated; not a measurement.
{"title": "Ordered monolayers of R–Si(OH)₃ (R = octyl) on hydroxylated monoclinic ZrO₂(-111), with 4.5 bridging OH per nm²", "method": "Plane-wave PAW DFT in VASP 6.6.1, at 0 K with no vibrations. rev-vdW-DF2 relaxed the structures, and r²SCAN+rVV10, optB88-vdW and BEEF-vdW are single points on those. The three vdW-DFs use VASP's recommended PAW datasets at 500 eV, and r²SCAN+rVV10 harder ones at 600 eV. The single points have real-space projectors, a dipole correction and on a metal a finer mesh of k-points than the relaxations. Smearing is Gaussian, of 0.15 eV on a metal and otherwise 0.03, and energies are extrapolated to none. At each density, rigid molecules with extended chains were packed from random starts, the learned potential PET-MAD-S with D3 relaxed and varied the best of those, and DFT relaxed the lowest few. The free molecule is the lowest of up to four conformers, with its chain extended. Where a layer seemed to lie too high it had a further start, which was built from a like layer with another tail or on a like face, or came from a longer search on the potential.", "known_errors": "This kind of calculation missed our marks against measured monolayers, each of which was compared at its measured density, or else at the one with the lowest energy per molecule. For 33 layers the change of work function was off by 0.5 to 0.6 eV (69 to 87%, by the functional), mostly too negative, which is about as poor as guessing one value. Only 8 of those were measured from a clean face, and there rev-vdW-DF2 was off by 0.4 eV (56%). The tilts of 22 were off by 23° (109%), mostly too large. The thicknesses of 13 were off by 18%, and the densities of 18 by 19%, both mostly too small. The energies are unchecked. A second, harder search of 55 random layers found a packing over 0.1 eV lower for 3 of them, by up to 0.3 eV (16%). It moved their changes of work function, which depend strongly on the packing, by about 0.14 eV (12%) on average, and by up to 1.6 eV. Finer k-points moved 16 layers' energies by at most 0.02 eV (0.3% on average). The layer is a perfect crystal with at most three molecules in its cell, on a flat face. So small a cell can space the heads unevenly, which overstates a layer's crowding. A real layer has disordered chains, domains and pinholes, and may rebuild the face, as thiolates do on Cu, Ag and Au by binding adatoms. The search started from the stated form of the head, with acidic protons free to move, so another form may be lower. No barrier to forming the layer, or to its falling apart, was calculated. The energies leave out the entropy that a gas loses on binding, and any solvent, so they don't by themselves say which density forms. Its silanols aren't condensed with each other, as a real silane layer's partly are.", "face": {"name": "hydroxylated monoclinic ZrO₂(-111), with 4.5 bridging OH per nm²", "made": "The slab was cut from the bulk crystal, with 3 trilayers, of which the lowest is held. Water was split on it, at places that were sought with the learned potential PET-MAD and ranked in r²SCAN+rVV10. Its back has the same ending, which is held too. It keeps the lattice constants of r²SCAN+rVV10, and was relaxed again in each layer's own cell.", "caveat": "Every OH bridges two Zr, whereas half of those on the like face of HfO₂ are terminal, so the two differ in their sites as well as their cation."}, "molecule": {"formula": "C₈H₂₀O₃Si", "smiles": "O[Si](O)(O)CCCCCCCC", "R": "octyl"}, "equation": "O–H* + R–Si(OH)₃ → O–Si(OH)₂R* + H₂O", "notation": "* marks what is on the face, and a negative energy is downhill from the clean face and the gas. A tilt is from the face's normal, and the thickness runs from the clean face's highest atom to each molecule's highest, both other than H, and is averaged over the cell's molecules. The change of work function is that of the vacuum level over the face, against that under the slab. It leaves out band bending.", "layers": [{"molecules_per_nm²": 4.51, "area_per_molecule_Å²": 22.2, "molecules_in_the_cell": 2, "k_points": "3×3", "energy_of_the_equation_per_molecule_eV": {"rev-vdW-DF2": -1.6, "r²SCAN+rVV10": -1.68, "optB88-vdW": -1.92, "BEEF-vdW": -1.03}, "energy_per_area_in_rev-vdW-DF2_eV_per_nm²": -7.2, "change_of_work_function_eV": {"rev-vdW-DF2": 0.0, "r²SCAN+rVV10": 0.08, "optB88-vdW": 0.01, "BEEF-vdW": 0.05}, "tilt_of_each_tail_degrees": [20, 24], "thickness_Å": 11.1, "gauche_bonds_within_the_cell's_tails": 0, "each_molecule's_bonds_to_the_face_Å": ["Si–O 1.65", "Si–O 1.63, O–Zr 2.32, O–Zr 2.47"], "packings_relaxed_with_the_potential": 80, "DFT's_other_packings_above_it_eV_per_molecule": [0.0, 0.07], "notes_on_the_results": {"doubts": ["One of the face's O has moved by 1.6 Å under the layer, and the values include that change of the face."]}}, {"molecules_per_nm²": 2.25, "area_per_molecule_Å²": 44.3, "molecules_in_the_cell": 1, "k_points": "3×3", "energy_of_the_equation_per_molecule_eV": {"rev-vdW-DF2": -2.0, "r²SCAN+rVV10": -2.09, "optB88-vdW": -2.31, "BEEF-vdW": -1.61}, "energy_per_area_in_rev-vdW-DF2_eV_per_nm²": -4.5, "change_of_work_function_eV": {"rev-vdW-DF2": -0.62, "r²SCAN+rVV10": -0.58, "optB88-vdW": -0.62, "BEEF-vdW": -0.58}, "tilt_of_each_tail_degrees": [66], "thickness_Å": 5.9, "gauche_bonds_within_the_cell's_tails": 0, "each_molecule's_bonds_to_the_face_Å": ["Si–O 1.64, O–Zr 2.21"], "packings_relaxed_with_the_potential": 77, "DFT's_other_packings_above_it_eV_per_molecule": [0.18, 0.22, 0.37], "doubts": ["Some of these results are doubtful; see the notes after them."], "notes_on_the_results": {"doubts": ["Protons moved as it relaxed. In each cell the molecules have given 1 to the face, where by the equation they give none. The values are of the relaxed structure.", "Protons have made water of 1 of the face's own O in each cell, which stays in the layer.", "One of the face's O has moved by 0.9 Å under the layer, and the values include that change of the face."]}}], "between_the_densities": {"molecules_per_nm²_with_the_lowest_energy_per_molecule": {"rev-vdW-DF2": 2.25, "r²SCAN+rVV10": 2.25, "optB88-vdW": 2.25, "BEEF-vdW": 2.25}, "one_density_is_within_0.05_eV_of_the_lowest_in_every_method": true, "energy_of_each_added_molecule_eV": {"from 2.25 to 4.51 per nm²": {"rev-vdW-DF2": -1.2, "r²SCAN+rVV10": -1.3, "optB88-vdW": -1.5, "BEEF-vdW": -0.5}}, "note": "An added molecule's energy is a small difference between two layers, which magnifies their errors several times."}, "structure_of_one_layer": {"molecules_per_nm²": 4.51, "cell_Å": [[6.32, 3.705, 0.0], [-5.65, 3.705, 0.0], [0.0, 0.0, 42.0]], "atoms_Å": ["O -0.31 2.76 1.40 held", "H 0.14 2.00 1.00 held", "O -4.02 3.33 1.66 held", "H 1.79 6.41 1.13 held", "O 5.01 4.13 2.31 held", "O 2.50 4.40 2.56 held", "O -1.50 4.38 2.63 held", "Zr -2.29 2.35 2.65 held", "Zr 3.74 2.63 3.04 held", "Zr 0.57 3.81 3.10 held", "O 1.75 2.01 3.18 held", "Zr 0.50 0.40 3.40 held", "O 0.24 5.85 3.74 held", "O -0.66 2.23 4.03 held", "O -3.40 3.07 4.24 held", "O 3.79 2.99 5.00", "O 1.03 3.90 5.33", "O 0.24 0.31 5.55", "Zr -0.11 5.74 5.87", "O -1.40 4.16 6.09", "Zr -0.27 2.33 6.19", "Zr -3.35 3.54 6.27", "O -2.24 1.72 6.41", "Zr 2.79 3.84 6.60", "O 1.79 1.85 6.88", "O 1.64 5.68 7.12", "O 4.56 2.94 7.48", "O -0.23 2.70 8.23", "O -3.07 3.64 8.48", "O 2.41 3.70 8.70", "Zr 1.50 1.73 9.06", "O 0.24 0.14 9.54", "Zr 2.01 5.72 9.26", "Zr 4.51 3.28 9.49", "Zr -1.28 3.56 9.84", "O -2.28 1.62 9.74", "O 0.07 5.14 9.65", "O -2.36 5.40 10.14", "O 0.63 2.61 10.86", "O -1.92 3.15 11.82", "Si 0.96 2.18 12.42", "O 0.38 0.61 12.68", "O 2.60 1.98 12.75", "C 0.42 3.44 13.69", "C 0.64 3.10 15.17", "C 0.06 4.19 16.08", "C 0.21 3.92 17.58", "C -0.43 5.01 18.45", "C -0.30 4.77 19.95", "C -0.95 5.85 20.80", "C -0.81 5.60 22.31", "H -0.56 0.45 12.41", "H 3.02 1.17 12.38", "H -0.64 3.66 13.52", "H 0.95 4.38 13.43", "H 0.17 2.13 15.42", "H 1.72 2.97 15.39", "H 0.52 5.16 15.83", "H -1.02 4.31 15.84", "H 1.28 3.83 17.84", "H -0.24 2.94 17.83", "H 0.02 5.99 18.19", "H -1.50 5.10 18.18", "H 0.78 4.69 20.22", "H -0.74 3.78 20.20", "H -2.02 5.93 20.54", "H -0.51 6.83 20.55", "H -1.30 6.39 22.90", "H 0.25 5.55 22.61", "H -1.28 4.64 22.59", "Si -2.74 1.82 12.27", "O -4.28 2.01 11.59", "O -2.20 0.24 11.84", "C -2.79 1.67 14.13", "C -3.40 2.81 14.95", "C -3.24 2.57 16.45", "C -3.88 3.66 17.31", "C -3.73 3.39 18.81", "C -4.37 4.46 19.69", "C -4.22 4.17 21.19", "C -4.86 5.24 22.07", "H -4.72 2.84 11.97", "H -2.73 -0.51 12.31", "H -1.73 1.53 14.43", "H -3.28 0.72 14.38", "H -2.93 3.78 14.68", "H -4.47 2.93 14.70", "H -3.69 1.59 16.71", "H -2.17 2.48 16.70", "H -4.96 3.75 17.06", "H -3.43 4.64 17.06", "H -4.17 2.40 19.05", "H -2.66 3.30 19.06", "H -5.45 4.55 19.44", "H -3.93 5.44 19.46", "H -3.14 4.08 21.43", "H -4.66 3.18 21.41", "H -4.74 5.00 23.14", "H -5.94 5.33 21.87", "H -4.40 6.23 21.89"]}, "run_times": ["rev-vdW-DF2 relaxation of a molecule in VASP, with the learned potential PET-MAD-S choosing the steps (32 atoms): 605 s on 32 vCPUs (AMD EPYC).", "single points of a molecule in VASP, in rev-vdW-DF2, optB88-vdW, BEEF-vdW (32 atoms): 441 s on 32 vCPUs (AMD EPYC).", "single points of a molecule in VASP, in r²SCAN+rVV10 (32 atoms): 290 s on 32 vCPUs (AMD EPYC).", "rev-vdW-DF2 relaxation of a molecule in VASP, with the learned potential PET-MAD-S choosing the steps (3 atoms): 206 s on 8 vCPUs (AMD EPYC).", "single points of a molecule in VASP, in rev-vdW-DF2, optB88-vdW, BEEF-vdW (3 atoms): 410 s on 8 vCPUs (AMD EPYC).", "single points of a molecule in VASP, in r²SCAN+rVV10 (3 atoms): 295 s on 8 vCPUs (AMD EPYC).", "search over packings with the learned potential PET-MAD-S and D3 (100 atoms): 421 s on 32 vCPUs (Intel Xeon).", "rev-vdW-DF2 relaxation in VASP, with the learned potential PET-MAD-S choosing the steps, 7 runs (71 to 100 atoms): 385 to 1,311 s each on 32 vCPUs (AMD EPYC, Intel Xeon).", "rev-vdW-DF2 relaxation in VASP, with the learned potential PET-MAD-S choosing the steps, 3 runs (42 atoms): 481 to 1,232 s each on 16 vCPUs (AMD EPYC).", "single points in VASP, in rev-vdW-DF2, optB88-vdW, BEEF-vdW, 2 runs (71 to 100 atoms): 757 to 907 s each on 32 vCPUs (AMD EPYC).", "single points in VASP, in r²SCAN+rVV10, 3 runs (42 to 100 atoms): 617 to 813 s each on 32 vCPUs (AMD EPYC, Intel Xeon).", "single points in VASP, in rev-vdW-DF2, with spin, 2 runs (71 to 100 atoms): 272 to 686 s each on 32 vCPUs (Intel Xeon).", "single points in VASP, in rev-vdW-DF2, optB88-vdW, BEEF-vdW (42 atoms): 1,077 s on 16 vCPUs (Intel Xeon).", "search over packings with the learned potential PET-MAD-S and D3 (71 atoms): 655 s on 16 vCPUs (AMD EPYC)."]}